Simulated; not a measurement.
{"material": "I-42d CuGaS₂(110) on P2/c InNbO₄(110)", "family": "junctions of semiconductors and insulators", "design": {"substrate": "InNbO4", "film": "CuGaS2", "fit": 1}, "method": "One abrupt interface between two stoichiometric slabs in vacuum, at 0 K, with the film strained to the substrate. Indices are on the axes of each space group's standard setting. Each crystal was relaxed beforehand in r²SCAN+rVV10 in VASP. The learned potential PET-MAD ranked its faces and endings, and with D3 chose the arrangement, and but for magnetic metals and some other magnets set the film's thinning and inner displacements and each slab's far face, which DFT holds as they are. r²SCAN+rVV10 in our DFT code (PAW, 480 eV, dipole correction) relaxed up to 6 Å on each side of the interface, and the same atoms of each slab alone, for up to three pairs of endings. The values are those of the pair with the highest work of separation less the cost of its two cuts, which is the potential's less what the bare slabs gain in DFT. Band edges are those of the unstrained bulk crystals in HSE06, plus any spin–orbit shift from r²SCAN in VASP, lined up by the atoms' potentials in each slab's middle, and followed to the interface along any field there.", "check_against_measurements": {"summary": "The valence offsets were compared with published measurements on 103 pairs, whatever face was measured, and the conduction offsets on 40, many of them derived from measured gaps. They were 0.91 and 0.93 eV off (root mean square). Half of the valence offsets were within 0.38 eV, but 19 missed by over 1 eV, and the worst by 3.9 eV. Sorted afterwards, those with a face that is said to be made neutral by a partly filled plane, or with a warning of a field, did no better than predicting no change, and those with a gap of over 6 eV were about 1.2 eV off. The work and the dipole are unchecked. About a fifth of the library was added after this comparison: most of its magnets, ordered alloys and semimetals, every crystal of over 24 atoms, and those with Pr, Nd or a noble gas.", "properties": {"valence offset": {"bar": "missed, with a mean error in a change of 0.92 eV, against a bar of 0.35 and 1.76 for predicting no change", "least_change_taken_as_resolved": "0.95 eV"}, "conduction offset": {"bar": "missed, with a mean error in a change of 0.70 eV, against a bar of 0.35 and 1.42 for predicting no change", "least_change_taken_as_resolved": "0.95 eV"}}}, "known_limit": "Our DFT code often warns that a k-mesh, which is shifted off Γ, lacks the crystal's symmetry. For 107 bulk crystals with that warning, the HSE06 gaps were within 0.1 eV of VASP's. Its effect on the slabs is untested.", "warnings": ["Nothing tests how far the two crystals would react in time, or whether this interface could be grown. Other faces, endings or oxygen contents can give very different values."], "caution": "Some of these results are doubtful; see the notes after them.", "substrate": {"formula": "InNbO4", "space_group": "P2/c", "lattice_lengths_A": [4.849, 5.783, 5.146], "face": "(110)", "cells_in_the_ending": 1, "outer_planes_before_relaxing": "InNbO₂, O₂ at 0.8 Å, O₂ at 2.0 Å, InNbO₂ at 2.7 Å", "on_the_relaxed_bare_face": "each element's outermost atom lies at a depth of 0.0 Å for O, 0.6 Å for In and 0.7 Å for Nb", "hse06_gap_eV": 4.87, "r2scan_rvv10_gap_without_spin_orbit_coupling_eV": 3.82, "spin_orbit_coupling_included": true, "bare_ionisation_energy_eV": 8.07, "bare_electron_affinity_eV": 3.2}, "film": {"formula": "CuGaS2", "space_group": "I-42d", "lattice_lengths_A": [5.306, 5.306, 10.462], "face": "(110)", "cells_in_the_ending": 1, "outer_planes_before_relaxing": "CuGaS₂, CuGaS₂ at 1.9 Å", "on_the_relaxed_bare_face": "each element's outermost atom lies at a depth of 0.0 Å for S, 0.8 Å for Cu and 0.8 Å for Ga", "note": "The lattice lengths are the unstrained crystal's, and the bare levels the strained film's.", "hse06_gap_eV": 2.18, "r2scan_rvv10_gap_without_spin_orbit_coupling_eV": 1.28, "spin_orbit_coupling_included": true, "bare_ionisation_energy_eV": 6.02, "bare_electron_affinity_eV": 3.83}, "fit": "2 cells of CuGaS₂(110) on 2 of InNbO₄(110), with [1-10] along [1-10], in 77.7 Å² and 216 atoms; the film is strained by +0.7% and −1.8% in the plane and +0.7% along its normal", "values": {"valence_offset_eV": 2.71, "conduction_offset_eV": 0.02, "work_of_separation_J_per_m2": 1.16, "shortest_distance_across_A": 1.9, "interface_dipole_eV": 0.66, "alignment": "between types I and II, as the two conduction edges are nearly level"}, "standard_errors": {}, "definitions": {"valence_offset_eV": "The film's valence edge less the substrate's.", "conduction_offset_eV": "The film's conduction edge less the substrate's.", "work_of_separation_J_per_m2": "The energy to part the interface into two relaxed slabs, with the film still strained.", "shortest_distance_across_A": "The shortest distance between an atom of the substrate and one of the film.", "interface_dipole_eV": "How far joining raises the film's levels against the substrate's, from where a common vacuum level puts them."}, "search": ["the learned potential PET-MAD, with D3's dispersion, relaxed 32 placings, and has a work of separation of 1.12 J/m² for this one", "InNbO₄ ends, before relaxing and in one cell of its face, in InNbO₂, O₂ at 0.8 Å, O₂ at 2.0 Å, InNbO₂ at 2.7 Å", "CuGaS₂ ends, before relaxing and in one cell of its face, in CuGaS₂, CuGaS₂ at 1.9 Å"], "other_endings": [], "bonding": "shortest distance across 1.90 Å (Ga–O, the film's atom first); contacts within 1.17 times their covalent radii and 0.7 Å of both atoms' shortest: Ga–O 2.6 per nm² at 1.90 Å, Cu–O 2.6 per nm² at 2.14–2.17 Å, S–In 2.6 per nm² at 2.56–2.64 Å, S–Nb 2.6 per nm² at 2.78–2.83 Å", "structure": {"cell_A": [[-0.087, 7.547, 0.0], [-10.293, 0.0, 0.0], [0.0, 0.0, 56.0]], "symbols": "O O Nb In O O O O In Nb O O O O Nb In O O O O In Nb O O O O Nb In O O O O In Nb O O O O Nb In O O O O In Nb O O O O Nb In O O O O In Nb O O O O Nb In O O O O In Nb O O O O Nb In O O O O In Nb O O O O Nb In O O O O In Nb O O O O Nb In O O O O In Nb O O O O Nb In O O O O In Nb O O S Cu Ga S S Cu Ga S S Cu Ga S S Cu Ga S S Cu Ga S S Cu Ga S S Cu Ga S S Cu Ga S S Cu Ga S S Cu Ga S S Cu Ga S S Cu Ga S S Cu Ga S S Cu Ga S S Cu Ga S S Cu Ga S S Cu Ga S S Cu Ga S S Cu Ga S S Cu Ga S S Cu Ga S S Cu Ga S S Cu Ga S S Cu Ga S", "substrate_atoms": 120, "positions_from_the_learned_potential_A": [[-3.39, 4.56, 7.54], [-3.86, 1.05, 7.49], [-3.87, 2.82, 8.2], [-3.61, 6.58, 8.12], [-0.44, 3.19, 8.6], [-1.75, 7.21, 8.74], [-3.0, 2.55, 9.83], [-4.62, 6.24, 9.92], [-1.17, 3.42, 10.54], [-1.14, 7.19, 10.46], [-0.33, 1.37, 10.72], [-2.09, 5.29, 10.74], [-2.71, 0.0, 11.53], [-4.52, 3.93, 11.6], [-3.73, 5.63, 11.81], [-3.72, 1.82, 11.82], [-0.2, 6.62, 12.33], [-1.95, 2.85, 12.49], [-2.97, 5.52, 13.53], [-4.68, 1.75, 13.68], [-1.2, 6.56, 14.19], [-1.16, 2.77, 14.2], [-0.4, 4.48, 14.41], [-2.11, 0.85, 14.44], [-2.78, 3.1, 15.29], [-4.57, 7.02, 15.32], [-3.73, 1.18, 15.53], [-3.77, 4.94, 15.54], [-0.2, 2.2, 16.04], [-2.0, 5.98, 16.19], [-2.97, 1.09, 17.25], [-4.77, 4.87, 17.4], [-1.2, 2.12, 17.9], [-1.24, 5.88, 17.92], [-0.4, 0.05, 18.12], [-2.2, 3.97, 18.15], [-2.86, 6.21, 19.0], [-4.57, 2.59, 19.04], [-3.82, 4.3, 19.24], [-3.77, 0.51, 19.25], [-0.29, 5.31, 19.76], [-2.0, 1.55, 19.91], [-3.03, 4.23, 20.97], [-4.77, 0.45, 21.13], [-1.25, 5.23, 21.62], [-1.25, 1.42, 21.62], [-0.49, 3.14, 21.82], [-2.25, 7.06, 21.89], [-2.88, 1.78, 22.67], [-4.67, 5.7, 22.78], [-3.89, 7.43, 22.97], [-3.84, 3.63, 22.87], [-0.31, 0.83, 23.57], [-2.06, 4.5, 23.69], [-3.16, 7.43, 24.63], [-4.74, 3.65, 24.74], [-1.2, 0.39, 25.39], [-1.21, 4.17, 25.32], [-1.51, 5.89, 26.06], [-2.0, 2.47, 26.02], [-8.54, 4.56, 7.54], [-9.01, 1.05, 7.49], [-9.02, 2.82, 8.2], [-8.75, 6.58, 8.12], [-5.59, 3.19, 8.6], [-6.89, 7.21, 8.74], [-8.15, 2.55, 9.83], [-9.77, 6.24, 9.92], [-6.31, 3.42, 10.54], [-6.29, 7.19, 10.46], [-5.48, 1.37, 10.72], [-7.24, 5.29, 10.74], [-7.85, 0.0, 11.53], [-9.66, 3.93, 11.6], [-8.87, 5.63, 11.81], [-8.86, 1.82, 11.82], [-5.34, 6.62, 12.33], [-7.1, 2.85, 12.49], [-8.12, 5.52, 13.53], [-9.83, 1.75, 13.68], [-6.35, 6.56, 14.19], [-6.3, 2.77, 14.2], [-5.55, 4.48, 14.41], [-7.26, 0.85, 14.44], [-7.92, 3.1, 15.29], [-9.72, 7.02, 15.32], [-8.88, 1.18, 15.53], [-8.92, 4.94, 15.54], [-5.35, 2.2, 16.04], [-7.15, 5.98, 16.19], [-8.12, 1.09, 17.25], [-9.92, 4.87, 17.4], [-6.35, 2.12, 17.9], [-6.39, 5.88, 17.92], [-5.55, 0.05, 18.12], [-7.34, 3.97, 18.15], [-8.01, 6.21, 19.0], [-9.72, 2.59, 19.04], [-8.96, 4.3, 19.24], [-8.92, 0.51, 19.25], [-5.44, 5.31, 19.76], [-7.15, 1.55, 19.91], [-8.17, 4.23, 20.96], [-9.91, 0.45, 21.14], [-6.4, 5.23, 21.62], [-6.39, 1.42, 21.62], [-5.63, 3.14, 21.83], [-7.41, 7.05, 21.89], [-8.02, 1.78, 22.68], [-9.81, 5.71, 22.78], [-9.02, 7.43, 22.98], [-8.99, 3.63, 22.85], [-5.47, 0.81, 23.55], [-7.21, 4.53, 23.67], [-8.3, 7.42, 24.66], [-9.9, 3.64, 24.7], [-6.37, 0.5, 25.41], [-6.4, 4.12, 25.29], [-6.91, 5.81, 26.22], [-7.09, 2.49, 25.9], [-2.05, 6.1, 48.18], [-1.0, 0.54, 47.66], [-6.22, 0.34, 47.66], [-7.16, 6.09, 48.51], [-9.58, 0.44, 46.25], [-8.17, 6.19, 46.47], [-3.3, 6.18, 46.3], [-9.64, 4.32, 46.28], [-7.1, 6.13, 44.42], [-5.78, 0.51, 44.41], [-0.61, 0.47, 44.4], [-1.99, 6.14, 44.4], [-9.67, 4.26, 42.51], [-8.36, 2.38, 42.51], [-8.4, 6.15, 42.51], [-9.62, 0.48, 42.51], [-1.97, 6.14, 40.62], [-0.62, 0.49, 40.62], [-5.76, 0.49, 40.62], [-7.12, 6.14, 40.62], [-9.62, 0.48, 38.73], [-8.4, 6.15, 38.73], [-8.35, 2.38, 38.74], [-9.67, 4.26, 38.73], [-7.11, 6.14, 36.85], [-5.76, 0.49, 36.84], [-0.61, 0.49, 36.84], [-1.97, 6.14, 36.84], [-9.67, 4.26, 34.95], [-8.36, 2.38, 34.95], [-8.4, 6.15, 34.96], [-9.62, 0.48, 34.95], [-1.97, 6.14, 33.07], [-5.81, 4.27, 33.06], [-5.76, 0.49, 33.06], [-7.12, 6.14, 33.06], [-9.64, 0.49, 31.15], [-8.42, 6.16, 31.19], [-8.35, 2.37, 31.16], [-9.66, 4.25, 31.2], [-7.13, 6.18, 29.33], [-5.69, 0.48, 29.21], [-5.82, 4.3, 29.35], [-1.98, 6.15, 29.28], [-9.74, 4.18, 27.51], [-8.46, 2.34, 27.54], [-8.39, 5.94, 27.4], [-9.61, 0.44, 27.3], [-7.15, 2.33, 48.18], [-6.19, 4.31, 47.66], [-1.12, 4.12, 47.66], [-1.98, 2.32, 48.51], [-4.47, 4.22, 46.25], [-2.98, 2.41, 46.47], [-8.41, 2.41, 46.3], [-4.45, 0.55, 46.28], [-1.91, 2.35, 44.42], [-0.67, 4.28, 44.41], [-5.8, 4.24, 44.4], [-7.1, 2.37, 44.4], [-4.48, 0.48, 42.51], [-3.25, 6.15, 42.51], [-3.21, 2.38, 42.51], [-4.52, 4.26, 42.51], [-7.07, 2.37, 40.62], [-5.81, 4.27, 40.62], [-0.66, 4.26, 40.62], [-1.93, 2.37, 40.62], [-4.52, 4.26, 38.73], [-3.21, 2.38, 38.73], [-3.25, 6.15, 38.74], [-4.48, 0.48, 38.73], [-1.92, 2.37, 36.85], [-0.66, 4.27, 36.84], [-5.8, 4.26, 36.84], [-7.07, 2.37, 36.84], [-4.48, 0.48, 34.95], [-3.25, 6.15, 34.95], [-3.21, 2.38, 34.96], [-4.52, 4.26, 34.95], [-7.07, 2.37, 33.07], [-0.62, 0.49, 33.06], [-0.66, 4.26, 33.06], [-1.93, 2.37, 33.06], [-4.5, 4.26, 31.21], [-3.2, 2.37, 31.17], [-3.25, 6.17, 31.17], [-4.48, 0.48, 31.16], [-1.97, 2.34, 29.26], [-0.69, 4.27, 29.36], [-0.62, 0.5, 29.24], [-7.03, 2.35, 29.31], [-4.55, 0.43, 27.24], [-3.25, 6.16, 27.37], [-3.32, 2.35, 27.37], [-4.54, 4.27, 27.47]], "relaxed_positions_A": [[-3.39, 4.56, 7.54], [-3.86, 1.05, 7.49], [-3.87, 2.82, 8.2], [-3.61, 6.58, 8.12], [-0.44, 3.19, 8.6], [-1.75, 7.21, 8.74], [-3.0, 2.55, 9.83], [-4.62, 6.24, 9.92], [-1.17, 3.42, 10.54], [-1.14, 7.19, 10.46], [-0.33, 1.37, 10.72], [-2.09, 5.29, 10.74], [-2.71, 0.0, 11.53], [-4.52, 3.93, 11.6], [-3.73, 5.63, 11.81], [-3.72, 1.82, 11.82], [-0.2, 6.62, 12.33], [-1.95, 2.85, 12.49], [-2.97, 5.52, 13.53], [-4.68, 1.75, 13.68], [-1.2, 6.56, 14.19], [-1.16, 2.77, 14.2], [-0.4, 4.48, 14.41], [-2.11, 0.85, 14.44], [-2.78, 3.1, 15.29], [-4.57, 7.02, 15.32], [-3.73, 1.18, 15.53], [-3.77, 4.94, 15.54], [-0.2, 2.2, 16.04], [-2.0, 5.98, 16.19], [-2.97, 1.09, 17.25], [-4.77, 4.87, 17.4], [-1.2, 2.12, 17.9], [-1.24, 5.88, 17.92], [-0.4, 0.05, 18.12], [-2.2, 3.97, 18.15], [-2.86, 6.21, 19.0], [-4.57, 2.59, 19.04], [-3.82, 4.3, 19.24], [-3.77, 0.51, 19.25], [-0.29, 5.31, 19.76], [-2.0, 1.55, 19.91], [-3.03, 4.23, 20.95], [-4.77, 0.44, 21.12], [-1.26, 5.23, 21.65], [-1.25, 1.42, 21.63], [-0.48, 3.13, 21.81], [-2.27, 7.06, 21.87], [-2.88, 1.78, 22.67], [-4.66, 5.7, 22.78], [-3.89, 7.43, 22.98], [-3.84, 3.64, 22.88], [-0.32, 0.81, 23.56], [-2.05, 4.5, 23.69], [-3.14, 7.45, 24.63], [-4.74, 3.63, 24.74], [-1.2, 0.41, 25.42], [-1.22, 4.16, 25.34], [-1.51, 5.89, 26.05], [-2.03, 2.49, 26.02], [-8.54, 4.56, 7.54], [-9.01, 1.05, 7.49], [-9.02, 2.82, 8.2], [-8.75, 6.58, 8.12], [-5.59, 3.19, 8.6], [-6.89, 7.21, 8.74], [-8.15, 2.55, 9.83], [-9.77, 6.24, 9.92], [-6.31, 3.42, 10.54], [-6.29, 7.19, 10.46], [-5.48, 1.37, 10.72], [-7.24, 5.29, 10.74], [-7.85, 0.0, 11.53], [-9.66, 3.93, 11.6], [-8.87, 5.63, 11.81], [-8.86, 1.82, 11.82], [-5.34, 6.62, 12.33], [-7.1, 2.85, 12.49], [-8.12, 5.52, 13.53], [-9.83, 1.75, 13.68], [-6.35, 6.56, 14.19], [-6.3, 2.77, 14.2], [-5.55, 4.48, 14.41], [-7.26, 0.85, 14.44], [-7.92, 3.1, 15.29], [-9.72, 7.02, 15.32], [-8.88, 1.18, 15.53], [-8.92, 4.94, 15.54], [-5.35, 2.2, 16.04], [-7.15, 5.98, 16.19], [-8.12, 1.09, 17.25], [-9.92, 4.87, 17.4], [-6.35, 2.12, 17.9], [-6.39, 5.88, 17.92], [-5.55, 0.05, 18.12], [-7.34, 3.97, 18.15], [-8.01, 6.21, 19.0], [-9.72, 2.59, 19.04], [-8.96, 4.3, 19.24], [-8.92, 0.51, 19.25], [-5.44, 5.31, 19.76], [-7.15, 1.55, 19.91], [-8.17, 4.23, 20.95], [-9.91, 0.44, 21.13], [-6.4, 5.23, 21.64], [-6.39, 1.42, 21.63], [-5.63, 3.13, 21.82], [-7.42, 7.06, 21.88], [-8.02, 1.78, 22.68], [-9.8, 5.7, 22.79], [-9.03, 7.43, 22.99], [-8.98, 3.64, 22.87], [-5.47, 0.81, 23.54], [-7.2, 4.52, 23.68], [-8.29, 7.44, 24.66], [-9.93, 3.6, 24.7], [-6.36, 0.48, 25.43], [-6.39, 4.1, 25.32], [-6.92, 5.81, 26.21], [-7.09, 2.48, 25.89], [-2.08, 6.1, 48.19], [-1.03, 0.54, 47.67], [-6.25, 0.34, 47.67], [-7.19, 6.1, 48.52], [-9.6, 0.45, 46.26], [-8.2, 6.19, 46.48], [-3.33, 6.18, 46.31], [-9.67, 4.32, 46.29], [-7.13, 6.13, 44.42], [-5.8, 0.51, 44.41], [-0.63, 0.47, 44.4], [-2.02, 6.15, 44.41], [-9.7, 4.26, 42.52], [-8.38, 2.38, 42.52], [-8.43, 6.15, 42.52], [-9.65, 0.48, 42.52], [-2.0, 6.14, 40.63], [-0.64, 0.5, 40.63], [-5.79, 0.49, 40.63], [-7.14, 6.15, 40.63], [-9.65, 0.48, 38.74], [-8.43, 6.15, 38.74], [-8.38, 2.38, 38.74], [-9.69, 4.26, 38.74], [-7.14, 6.14, 36.85], [-5.79, 0.5, 36.85], [-0.64, 0.49, 36.85], [-2.0, 6.15, 36.85], [-9.7, 4.26, 34.96], [-8.38, 2.38, 34.96], [-8.43, 6.15, 34.96], [-9.65, 0.48, 34.96], [-2.0, 6.14, 33.07], [-5.83, 4.27, 33.07], [-5.79, 0.49, 33.07], [-7.14, 6.15, 33.07], [-9.67, 0.49, 31.15], [-8.45, 6.17, 31.2], [-8.38, 2.38, 31.18], [-9.69, 4.25, 31.2], [-7.17, 6.19, 29.33], [-5.72, 0.48, 29.23], [-5.85, 4.31, 29.37], [-2.0, 6.16, 29.28], [-9.76, 4.19, 27.5], [-8.46, 2.38, 27.53], [-8.4, 5.94, 27.39], [-9.62, 0.46, 27.3], [-7.18, 2.33, 48.19], [-6.22, 4.31, 47.67], [-1.14, 4.12, 47.67], [-2.0, 2.32, 48.52], [-4.5, 4.22, 46.26], [-3.01, 2.41, 46.48], [-8.43, 2.41, 46.31], [-4.48, 0.55, 46.29], [-1.94, 2.36, 44.42], [-0.7, 4.28, 44.41], [-5.82, 4.24, 44.4], [-7.12, 2.37, 44.41], [-4.51, 0.48, 42.52], [-3.28, 6.15, 42.52], [-3.24, 2.38, 42.52], [-4.55, 4.26, 42.52], [-7.1, 2.37, 40.63], [-5.83, 4.27, 40.63], [-0.68, 4.27, 40.63], [-1.95, 2.37, 40.63], [-4.55, 4.26, 38.74], [-3.24, 2.38, 38.74], [-3.28, 6.15, 38.74], [-4.5, 0.48, 38.74], [-1.95, 2.37, 36.85], [-0.69, 4.27, 36.85], [-5.83, 4.27, 36.85], [-7.1, 2.37, 36.85], [-4.51, 0.48, 34.96], [-3.28, 6.15, 34.96], [-3.24, 2.38, 34.96], [-4.55, 4.26, 34.96], [-7.1, 2.37, 33.07], [-0.64, 0.5, 33.07], [-0.68, 4.27, 33.07], [-1.95, 2.37, 33.07], [-4.53, 4.27, 31.21], [-3.24, 2.38, 31.18], [-3.27, 6.17, 31.18], [-4.51, 0.49, 31.17], [-2.0, 2.35, 29.27], [-0.73, 4.27, 29.35], [-0.64, 0.51, 29.25], [-7.05, 2.36, 29.31], [-4.56, 0.42, 27.25], [-3.24, 6.14, 27.34], [-3.34, 2.35, 27.39], [-4.57, 4.28, 27.47]], "largest_force_eV_per_A": 0.058}, "notes_on_the_results": {"warnings": ["The joined cell has rearranged, moving an atom of O in InNbO₄ by 1.4 Å, and another search could end elsewhere."]}, "run_times": ["structure search with the learned potential PET-MAD and D3 (216 atoms): 432 s on 16 vCPUs (AMD EPYC).", "r²SCAN+rVV10 potentials and edges of a bulk crystal in our DFT code, 2 runs (8 to 12 atoms): 7 s each on 16 vCPUs (AMD EPYC).", "HSE06 band edges of a bulk crystal in our DFT code, 2 runs (8 to 12 atoms): 10 to 11 s each on 16 vCPUs (AMD EPYC).", "r²SCAN+rVV10 relaxation of a slab in our DFT code, 3 runs (96 to 216 atoms): 58 to 887 s each on 16 vCPUs (AMD EPYC, Intel Xeon).", "r²SCAN+rVV10 single point of a slab in our DFT code, 3 runs (96 to 216 atoms): 69 to 436 s each on 16 vCPUs (Intel Xeon)."]}